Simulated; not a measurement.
{"material": "Pmn2₁ Ag₃PS₄(010) on I4₁/a CaMoO₄(112)", "family": "junctions of semiconductors and insulators", "design": {"substrate": "CaMoO4", "film": "Ag3PS4", "fit": 1}, "method": "One abrupt interface between two stoichiometric slabs in vacuum, at 0 K, with the film strained to the substrate. Indices are on the axes of each space group's standard setting. Each crystal was relaxed beforehand in r²SCAN+rVV10 in VASP. The learned potential PET-MAD ranked its faces and endings, and with D3 chose the arrangement, and but for magnetic metals and some other magnets set the film's thinning and inner displacements and each slab's far face, which DFT holds as they are. r²SCAN+rVV10 in our DFT code (PAW, 480 eV, dipole correction) relaxed up to 6 Å on each side of the interface, and the same atoms of each slab alone, for up to three pairs of endings. The values are those of the pair with the highest work of separation less the cost of its two cuts, which is the potential's less what the bare slabs gain in DFT. Band edges are those of the unstrained bulk crystals in HSE06, plus any spin–orbit shift from r²SCAN in VASP, lined up by the atoms' potentials in each slab's middle, and followed to the interface along any field there.", "check_against_measurements": {"summary": "The valence offsets were compared with published measurements on 103 pairs, whatever face was measured, and the conduction offsets on 40, many of them derived from measured gaps. They were 0.91 and 0.93 eV off (root mean square). Half of the valence offsets were within 0.38 eV, but 19 missed by over 1 eV, and the worst by 3.9 eV. Sorted afterwards, those with a face that is said to be made neutral by a partly filled plane, or with a warning of a field, did no better than predicting no change, and those with a gap of over 6 eV were about 1.2 eV off. The work and the dipole are unchecked. About a fifth of the library was added after this comparison: most of its magnets, ordered alloys and semimetals, every crystal of over 24 atoms, and those with Pr, Nd or a noble gas.", "properties": {"valence offset": {"bar": "missed, with a mean error in a change of 0.92 eV, against a bar of 0.35 and 1.76 for predicting no change", "least_change_taken_as_resolved": "0.95 eV"}, "conduction offset": {"bar": "missed, with a mean error in a change of 0.70 eV, against a bar of 0.35 and 1.42 for predicting no change", "least_change_taken_as_resolved": "0.95 eV"}}}, "known_limit": "Our DFT code often warns that a k-mesh, which is shifted off Γ, lacks the crystal's symmetry. For 107 bulk crystals with that warning, the HSE06 gaps were within 0.1 eV of VASP's. Its effect on the slabs is untested.", "warnings": ["Nothing tests how far the two crystals would react in time, or whether this interface could be grown. Other faces, endings or oxygen contents can give very different values."], "substrate": {"formula": "CaMoO4", "space_group": "I4_1/a", "lattice_lengths_A": [5.209, 5.209, 11.305], "face": "(112)", "cells_in_the_ending": 1, "outer_planes_before_relaxing": "O, O₂ at 1.0 Å, Ca₂Mo₂O at 1.7 Å, O at 2.0 Å", "on_the_relaxed_bare_face": "each element's outermost atom lies at a depth of 0.0 Å for O, 1.7 Å for Mo and 1.8 Å for Ca", "hse06_gap_eV": 4.82, "r2scan_rvv10_gap_without_spin_orbit_coupling_eV": 3.75, "spin_orbit_coupling_included": true, "bare_ionisation_energy_eV": 8.45, "bare_electron_affinity_eV": 3.63}, "film": {"formula": "Ag3PS4", "space_group": "Pmn2_1", "lattice_lengths_A": [7.557, 6.855, 6.489], "face": "(010)", "cells_in_the_ending": 1, "outer_planes_before_relaxing": "S₂, Ag₂ at 0.3 Å, PS at 1.0 Å, Ag at 1.4 Å", "on_the_relaxed_bare_face": "each element's outermost atom lies at a depth of 0.0 Å for S, 0.9 Å for Ag and 1.0 Å for P", "note": "The lattice lengths are the unstrained crystal's, and the bare levels the strained film's.", "hse06_gap_eV": 2.3, "r2scan_rvv10_gap_without_spin_orbit_coupling_eV": 1.55, "spin_orbit_coupling_included": true, "bare_ionisation_energy_eV": 6.17, "bare_electron_affinity_eV": 3.87}, "fit": "1 cell of Ag₃PS₄(010) on 1 of CaMoO₄(112), with [001] along [11-1], in 49.7 Å² and 136 atoms; the film is strained by +4.0% and −2.5% in the plane and −0.9% along its normal", "values": {"valence_offset_eV": 2.56, "conduction_offset_eV": 0.04, "work_of_separation_J_per_m2": 0.48, "shortest_distance_across_A": 2.59, "interface_dipole_eV": 0.28, "alignment": "between types I and II, as the two conduction edges are nearly level"}, "standard_errors": {}, "definitions": {"valence_offset_eV": "The film's valence edge less the substrate's.", "conduction_offset_eV": "The film's conduction edge less the substrate's.", "work_of_separation_J_per_m2": "The energy to part the interface into two relaxed slabs, with the film still strained.", "shortest_distance_across_A": "The shortest distance between an atom of the substrate and one of the film.", "interface_dipole_eV": "How far joining raises the film's levels against the substrate's, from where a common vacuum level puts them."}, "search": ["the learned potential PET-MAD, with D3's dispersion, relaxed 32 placings, and has a work of separation of 0.48 J/m² for this one", "CaMoO₄ ends, before relaxing and in one cell of its face, in O, O₂ at 1.0 Å, Ca₂Mo₂O at 1.7 Å, O at 2.0 Å", "Ag₃PS₄ ends, before relaxing and in one cell of its face, in S₂, Ag₂ at 0.3 Å, PS at 1.0 Å, Ag at 1.4 Å"], "other_endings": [], "bonding": "shortest distance across 2.59 Å (Ag–O, the film's atom first); contacts within 1.17 times their covalent radii and 0.7 Å of both atoms' shortest: S–Ca 2.0 per nm² at 2.98 Å", "structure": {"cell_A": [[6.747, 0.0, 0.0], [0.0, 7.367, 0.0], [0.0, 0.0, 60.48]], "symbols": "O O O O Ca Ca Mo Mo O O O O O O O O Ca Ca Mo Mo O O O O O O O O Ca Ca Mo Mo O O O O O O O O Ca Ca Mo Mo O O O O O O O O Ca Ca Mo Mo O O O O O O O O Ca Ca Mo Mo O O O O S S Ag Ag P S Ag S S Ag S P Ag Ag S S S S Ag Ag P S Ag S S Ag S P Ag Ag S S S S Ag Ag P S Ag S S Ag S P Ag Ag S S S S Ag Ag P S Ag S S Ag S P Ag Ag S S", "substrate_atoms": 72, "positions_from_the_learned_potential_A": [[0.28, 5.67, 7.56], [3.98, 5.95, 8.44], [1.81, 0.42, 8.65], [4.41, 1.51, 8.85], [6.72, 1.69, 9.42], [3.58, 3.76, 9.38], [0.09, 5.46, 9.22], [3.43, 0.05, 9.22], [5.88, 3.93, 9.4], [1.69, 5.05, 9.93], [6.15, 6.93, 10.03], [2.09, 2.25, 10.6], [3.43, 7.1, 11.0], [6.05, 2.2, 11.58], [3.88, 4.05, 11.67], [6.46, 5.12, 12.1], [2.08, 5.55, 12.32], [5.43, 7.33, 12.34], [2.09, 1.85, 12.34], [5.47, 3.67, 12.38], [1.09, 0.39, 12.57], [3.68, 1.53, 13.05], [1.45, 3.29, 13.16], [4.1, 5.85, 13.7], [5.43, 3.36, 14.11], [1.35, 5.91, 14.65], [5.85, 0.33, 14.76], [1.7, 1.46, 15.2], [4.09, 1.84, 15.45], [0.71, 3.68, 15.45], [4.09, 5.53, 15.45], [0.71, -0.0, 15.45], [3.1, 4.07, 15.71], [5.69, 5.2, 16.14], [3.45, 6.98, 16.25], [6.11, 2.17, 16.79], [0.7, 7.04, 17.2], [3.36, 2.23, 17.73], [1.12, 4.01, 17.84], [3.71, 5.14, 18.28], [6.1, 5.53, 18.54], [2.72, -0.0, 18.54], [6.1, 1.84, 18.54], [2.72, 3.68, 18.54], [5.11, 0.38, 18.79], [0.96, 1.51, 19.23], [5.47, 3.3, 19.34], [1.38, 5.85, 19.87], [2.71, 3.36, 20.29], [5.37, 5.92, 20.84], [3.13, 0.31, 20.95], [5.72, 1.45, 21.43], [1.37, 1.87, 21.63], [4.73, 3.67, 21.64], [1.35, 5.53, 21.61], [4.73, 7.36, 21.65], [0.35, 4.09, 21.9], [2.93, 5.15, 22.33], [0.77, 7.0, 22.43], [3.39, 2.13, 22.97], [4.73, 6.96, 23.39], [0.63, 2.29, 23.97], [5.12, 4.16, 24.08], [0.9, 5.25, 24.63], [3.22, 5.49, 24.64], [0.07, 0.13, 24.59], [3.39, 1.8, 24.73], [6.7, 3.74, 24.79], [2.38, 0.34, 25.02], [5.03, 1.48, 25.3], [2.79, 3.28, 25.46], [6.5, 3.51, 26.5], [6.59, 5.04, 52.92], [6.59, 1.72, 52.92], [2.08, 5.3, 51.98], [2.08, 1.45, 51.99], [5.94, 3.38, 51.9], [3.89, 3.37, 51.96], [6.19, 7.07, 51.38], [3.51, 7.06, 50.97], [0.04, 3.38, 49.99], [2.67, 3.37, 49.67], [0.57, 7.06, 49.08], [2.62, 7.06, 49.11], [5.75, 5.02, 48.42], [5.75, 1.75, 48.42], [3.28, 5.38, 48.12], [3.29, 1.37, 48.12], [6.66, 5.05, 45.99], [6.66, 1.7, 45.99], [2.37, 5.44, 45.71], [2.37, 1.33, 45.71], [5.99, 3.38, 44.99], [3.95, 3.38, 45.01], [6.06, 7.06, 44.53], [3.49, 7.06, 44.19], [0.12, 3.38, 43.12], [2.69, 3.38, 42.79], [0.58, 7.06, 42.31], [2.61, 7.06, 42.33], [5.75, 5.01, 41.6], [5.74, 1.76, 41.6], [3.28, 5.38, 41.33], [3.29, 1.37, 41.32], [6.66, 5.05, 39.2], [6.66, 1.7, 39.19], [2.37, 5.44, 38.91], [2.37, 1.33, 38.92], [5.99, 3.38, 38.19], [3.95, 3.38, 38.21], [6.06, 7.06, 37.73], [3.49, 7.06, 37.4], [0.12, 3.38, 36.33], [2.69, 3.38, 36.0], [0.58, 7.06, 35.52], [2.61, 7.06, 35.53], [5.75, 5.01, 34.81], [5.74, 1.76, 34.81], [3.28, 5.38, 34.53], [3.29, 1.37, 34.53], [6.66, 5.05, 32.4], [6.66, 1.7, 32.4], [2.37, 5.32, 32.09], [2.37, 1.33, 32.11], [6.01, 3.38, 31.41], [3.97, 3.34, 31.44], [6.04, 7.07, 30.75], [3.41, 7.03, 30.59], [0.15, 3.37, 29.57], [2.71, 3.64, 29.25], [0.58, 7.08, 28.48], [2.65, 7.19, 28.67], [5.62, 5.09, 28.33], [5.73, 1.65, 28.08], [3.34, 5.53, 27.62], [3.28, 1.56, 27.85]], "relaxed_positions_A": [[0.28, 5.67, 7.56], [3.98, 5.95, 8.44], [1.81, 0.42, 8.65], [4.41, 1.51, 8.85], [6.72, 1.69, 9.42], [3.58, 3.76, 9.38], [0.09, 5.46, 9.22], [3.43, 0.05, 9.22], [5.88, 3.93, 9.4], [1.69, 5.05, 9.93], [6.15, 6.93, 10.03], [2.09, 2.25, 10.6], [3.43, 7.1, 11.0], [6.05, 2.2, 11.58], [3.88, 4.05, 11.67], [6.46, 5.12, 12.1], [2.08, 5.55, 12.32], [5.43, 7.33, 12.34], [2.09, 1.85, 12.34], [5.47, 3.67, 12.38], [1.09, 0.39, 12.57], [3.68, 1.53, 13.05], [1.45, 3.29, 13.16], [4.1, 5.85, 13.7], [5.43, 3.36, 14.11], [1.35, 5.91, 14.65], [5.85, 0.33, 14.76], [1.7, 1.46, 15.2], [4.09, 1.84, 15.45], [0.71, 3.68, 15.45], [4.09, 5.53, 15.45], [0.71, 0.0, 15.45], [3.1, 4.07, 15.71], [5.69, 5.2, 16.14], [3.45, 6.98, 16.25], [6.11, 2.17, 16.79], [0.7, 7.04, 17.2], [3.36, 2.23, 17.73], [1.12, 4.01, 17.84], [3.71, 5.14, 18.28], [6.1, 5.53, 18.54], [2.72, 0.0, 18.54], [6.1, 1.84, 18.54], [2.72, 3.68, 18.54], [5.11, 0.38, 18.79], [0.96, 1.51, 19.23], [5.47, 3.3, 19.34], [1.38, 5.85, 19.87], [2.71, 3.36, 20.29], [5.37, 5.92, 20.82], [3.13, 0.3, 20.94], [5.73, 1.45, 21.4], [1.38, 1.87, 21.64], [4.74, 3.68, 21.65], [1.35, 5.53, 21.61], [4.73, 7.36, 21.64], [0.36, 4.09, 21.89], [2.93, 5.16, 22.32], [0.75, 7.0, 22.42], [3.42, 2.12, 22.94], [4.74, 6.96, 23.38], [0.63, 2.28, 23.93], [5.14, 4.16, 24.08], [0.91, 5.24, 24.6], [3.23, 5.47, 24.65], [0.09, 0.12, 24.59], [3.41, 1.79, 24.7], [6.72, 3.72, 24.77], [2.4, 0.33, 24.97], [5.05, 1.48, 25.28], [2.79, 3.26, 25.43], [6.53, 3.5, 26.48], [6.62, 5.05, 52.91], [6.62, 1.73, 52.91], [2.11, 5.3, 51.98], [2.11, 1.45, 51.99], [5.97, 3.39, 51.9], [3.92, 3.38, 51.95], [6.22, 7.07, 51.37], [3.53, 7.07, 50.97], [0.07, 3.39, 49.98], [2.7, 3.38, 49.66], [0.6, 7.07, 49.07], [2.64, 7.07, 49.1], [5.78, 5.02, 48.41], [5.78, 1.75, 48.41], [3.31, 5.39, 48.11], [3.31, 1.38, 48.11], [6.69, 5.06, 45.98], [6.68, 1.71, 45.98], [2.4, 5.44, 45.7], [2.4, 1.33, 45.7], [6.01, 3.38, 44.98], [3.98, 3.39, 45.0], [6.09, 7.07, 44.52], [3.52, 7.07, 44.18], [0.14, 3.39, 43.12], [2.71, 3.38, 42.78], [0.6, 7.07, 42.3], [2.64, 7.07, 42.32], [5.77, 5.02, 41.6], [5.77, 1.76, 41.59], [3.31, 5.39, 41.32], [3.31, 1.38, 41.32], [6.69, 5.06, 39.19], [6.68, 1.71, 39.19], [2.4, 5.44, 38.91], [2.4, 1.33, 38.91], [6.01, 3.38, 38.19], [3.98, 3.39, 38.21], [6.09, 7.07, 37.73], [3.52, 7.07, 37.39], [0.14, 3.39, 36.32], [2.71, 3.38, 35.99], [0.6, 7.07, 35.51], [2.64, 7.07, 35.53], [5.77, 5.02, 34.8], [5.77, 1.76, 34.8], [3.31, 5.39, 34.53], [3.31, 1.38, 34.53], [6.69, 5.06, 32.4], [6.68, 1.71, 32.4], [2.4, 5.31, 32.12], [2.39, 1.34, 32.12], [6.04, 3.38, 31.4], [3.99, 3.34, 31.41], [6.06, 7.08, 30.81], [3.44, 7.02, 30.6], [0.18, 3.4, 29.55], [2.71, 3.6, 29.22], [0.59, 7.1, 28.53], [2.67, 7.17, 28.68], [5.65, 5.13, 28.3], [5.72, 1.68, 28.13], [3.34, 5.51, 27.62], [3.29, 1.53, 27.84]], "largest_force_eV_per_A": 0.048}, "run_times": ["structure search with the learned potential PET-MAD and D3 (136 atoms): 403 s on 16 vCPUs (AMD EPYC).", "r²SCAN+rVV10 potentials and edges of a bulk crystal in our DFT code, 2 runs (12 to 16 atoms): 6 to 18 s each on 16 vCPUs (AMD EPYC, Intel Xeon).", "HSE06 band edges of a bulk crystal in our DFT code, 2 runs (12 to 16 atoms): 8 to 10 s each on 16 vCPUs (AMD EPYC).", "r²SCAN+rVV10 relaxation of a slab in our DFT code, 3 runs (64 to 136 atoms): 50 to 677 s each on 16 vCPUs (AMD EPYC, Intel Xeon).", "r²SCAN+rVV10 single point of a slab in our DFT code, 3 runs (64 to 136 atoms): 37 to 276 s each on 16 vCPUs (AMD EPYC, Intel Xeon)."]}